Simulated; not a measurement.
{"formula": "Ag2MgF8", "space_group": "P2_1/c", "property": "elastic stiffness", "method": {"name": "r²SCAN, from the stresses under strains of about 1% with the atoms relaxed, at 0 K", "program": "dft", "known_error": "In our tests of r²SCAN on semiconductors and insulators without moments, the bulk modulus was typically 6% from the measured one (167 crystals), and the shear modulus 4%, mostly too high (57)."}, "notes": ["The constants are the independent ones, in Voigt's notation, with x along a and y in the plane of a and b.", "The first three moduli are a polycrystal's, as Hill's means of Reuss's and Voigt's bounds, and they give the sound speeds and the Debye temperature. The hydrostatic bulk modulus is a single crystal's, in the limit of zero pressure. The minimum conductivity is Cahill's estimate of what vibrations alone would carry in the same solid fully disordered, at high temperature, and isn't the crystal's.", "An elastically stable crystal can still have unstable vibrations.", "The remaining notes are on the crystal's structure and ground state.", "In our tests on oxides and fluorides of Cu or Ag that is beyond divalent, the gap in r²SCAN was typically 45 to 65% narrower than HSE06's, which may itself be too wide."], "caution": "Some of these results are doubtful; see the notes after them.", "values": {"bulk_modulus_GPa": 33.0, "shear_modulus_GPa": 18.3, "young_modulus_GPa": 46.2, "poisson_ratio": 0.27, "elastically_stable": true, "elastic_constants_GPa": {"C11": 72.6, "C12": 14.3, "C13": 28.5, "C22": 44.3, "C23": 17.4, "C33": 74.0, "C44": 18.5, "C55": 41.0, "C66": 6.4, "C15": -0.8, "C25": -1.0, "C35": 15.1, "C46": 1.5}, "density_g_per_cm3": 4.45, "hydrostatic_bulk_modulus_GPa": 31.4, "bulk_modulus_bounds_GPa": [31.4, 34.6], "shear_modulus_bounds_GPa": [14.6, 21.9], "universal_anisotropy_index": 2.6, "bulk_over_shear_modulus": 1.81, "young_moduli_along_x_y_z_GPa": [59.3, 38.9, 53.5], "linear_compressibilities_along_x_y_z_per_TPa": [7.63, 17.4, 6.9], "longitudinal_sound_speed_km_per_s": 3.59, "transverse_sound_speed_km_per_s": 2.03, "mean_sound_speed_km_per_s": 2.25, "debye_temperature_K": 283, "minimum_lattice_thermal_conductivity_W_per_m_K": 0.76}, "structure": {"cell": {"a": 5.47, "b": 5.186, "c": 10.903, "beta": 108.99}, "sites": [["Ag", "4e", 0.3609, 0.2227, 0.3263], ["Mg", "2a", 0, 0, 0], ["F", "4e", 0.0601, 0.1381, 0.1795], ["F", "4e", 0.1585, 0.2013, 0.4425], ["F", "4e", 0.3334, 0.6908, 0.5306], ["F", "4e", 0.4389, 0.7305, 0.2871]], "relaxed_in": "r²SCAN", "starting_structure": "a guess, made by putting other elements into another crystal's structure, and relaxing or resizing it with learned potentials"}, "ground_state": {"method": "r²SCAN", "program": "dft", "energy_above_hull_meV_per_atom": 0, "magnetic_order": "none"}, "notes_on_the_results": {"notes": ["The crystal is so anisotropic that its polycrystal's shear modulus, and what follows from that, is only a rough guide."]}, "run_times": {"this_property": ["r²SCAN relaxation in a fixed cell for the elastic constants, 9 runs (22 atoms, 72 k-points): from 12 s (2 steps) to 28 s (5 steps) on 16 vCPUs (AMD EPYC), summing to 2.8 min."]}}